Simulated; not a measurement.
{"material": "amorphous Mg₆₄Si₃₆ oxide", "family": "silicate, aluminate and oxynitride glasses", "design": {"Al": 0, "Mg": 64, "Sr": 0, "La": 0, "Y": 0, "Sc": 0, "Ta": 0, "Ti": 0, "nitrogen": 0}, "nominal_atomic_percent": {"Mg": 27.12, "Si": 15.25, "O": 57.63}, "method": "One small cell of this glass, which a learned potential quenched from the melt. r²SCAN in the DFT code relaxed the atoms without spin, in a cell whose volume the potential had set, and HSE06 was run on the result. A gap lies between a cell's highest filled and lowest empty levels at Γ, so tail and defect states count. The formation energy is from the elements' crystals and O₂ and N₂ molecules, with no correction. The quench is many orders of magnitude faster than any real melt's, and the glass has no hydrogen or pores, so a deposited film may be denser or lighter. This composition may crystallise or unmix when it is really melted.", "check_against_measurements": "None of these values has been checked against measurements.", "atoms_in_the_cell": {"Mg": 21, "O": 45, "Si": 12}, "shows_crystalline_order": false, "formation_energy_ev_per_atom": -2.925, "r2scan_gap_ev": 4.263, "hse06_gap_ev": 5.348, "relaxation": {"converged": true, "steps": 5, "energy_change_ev": -0.057, "largest_force_left_ev_per_angstrom": 0.022}, "structure_from_the_learned_potential": {"cubic_cell_side_angstrom": 9.809, "positions_angstrom": {"Mg": [[7.076, 1.506, 4.172], [2.536, 8.48, 6.806], [1.455, 5.363, 7.439], [9.413, 4.228, 1.288], [9.468, 6.997, 0.06], [8.1, 5.428, 7.174], [1.821, 8.411, 2.526], [3.547, 3.047, 7.843], [5.071, 5.357, 8.064], [6.702, 2.236, 7.954], [7.089, 8.741, 2.184], [4.532, 6.716, 2.578], [0.182, 1.13, 2.11], [6.595, 8.639, 7.646], [4.113, 8.253, 0.268], [6.548, 7.046, 5.096], [6.887, 4.63, 2.731], [4.36, 0.548, 2.621], [4.461, 2.987, 0.542], [2.865, 2.14, 5.235], [9.052, 0.889, 8.83]], "O": [[5.398, 0.54, 4.338], [5.909, 5.725, 1.322], [7.661, 7.758, 0.617], [9.609, 4.519, 6.386], [8.501, 9.073, 8.056], [7.311, 1.303, 9.564], [3.143, 5.141, 8.705], [5.601, 7.167, 8.878], [0.743, 0.741, 0.196], [2.148, 4.728, 3.888], [0.799, 3.013, 2.248], [5.407, 5.566, 4.079], [0.145, 7.641, 1.917], [0.452, 6.725, 4.332], [8.845, 2.344, 7.562], [3.071, 6.777, 1.016], [8.693, 5.414, 2.616], [0.893, 5.317, 0.237], [0.854, 0.06, 3.625], [8.376, 0.497, 5.097], [3.159, 1.852, 9.403], [5.319, 3.473, 8.644], [2.779, 9.081, 8.735], [0.737, 1.884, 5.488], [2.388, 6.477, 6.091], [6.257, 5.178, 6.437], [2.936, 7.28, 3.656], [3.047, 4.196, 1.428], [3.125, 2.305, 3.301], [2.841, 9.724, 1.415], [0.581, 9.016, 6.18], [7.791, 7.61, 3.63], [3.381, 0.344, 5.988], [5.529, 1.869, 1.683], [8.052, 7.271, 6.41], [7.803, 5.601, 9.123], [5.317, 8.253, 6.071], [0.387, 7.06, 7.957], [4.278, 3.524, 5.861], [7.897, 0.819, 2.29], [1.732, 3.24, 7.268], [6.622, 3.39, 4.393], [7.729, 3.286, 1.48], [5.895, 0.706, 7.033], [5.166, 8.544, 1.971]], "Si": [[2.243, 3.525, 2.762], [6.728, 6.528, 0.157], [2.023, 6.266, 4.522], [0.132, 0.375, 5.032], [7.094, 1.838, 1.243], [9.298, 8.085, 7.07], [2.508, 5.418, 0.388], [0.237, 2.985, 6.677], [9.156, 6.87, 3.128], [2.35, 0.496, 9.749], [5.547, 4.322, 5.194], [4.992, 0.042, 5.831]]}}, "structure_relaxed_by_dft": {"cubic_cell_side_angstrom": 9.809, "positions_angstrom": {"Mg": [[7.058, 1.502, 4.183], [2.504, 8.509, 6.816], [1.474, 5.365, 7.417], [9.405, 4.234, 1.256], [9.479, 7.007, 0.057], [8.108, 5.433, 7.182], [1.812, 8.43, 2.546], [3.592, 2.983, 7.829], [5.08, 5.343, 8.068], [6.704, 2.217, 7.974], [7.094, 8.75, 2.204], [4.531, 6.705, 2.557], [0.166, 1.157, 2.126], [6.591, 8.64, 7.632], [4.129, 8.26, 0.274], [6.551, 7.056, 5.092], [6.894, 4.63, 2.711], [4.36, 0.56, 2.635], [4.458, 3.006, 0.547], [2.822, 2.202, 5.265], [9.045, 0.86, 8.848]], "O": [[5.382, 0.549, 4.344], [5.919, 5.726, 1.303], [7.672, 7.764, 0.647], [9.637, 4.511, 6.454], [8.493, 9.061, 8.059], [7.29, 1.251, 9.577], [3.145, 5.109, 8.69], [5.623, 7.178, 8.883], [0.735, 0.736, 0.216], [2.144, 4.708, 3.918], [0.799, 3.028, 2.23], [5.426, 5.573, 4.066], [0.172, 7.624, 1.913], [0.449, 6.715, 4.333], [8.887, 2.323, 7.593], [3.091, 6.773, 0.983], [8.696, 5.414, 2.592], [0.901, 5.313, 0.216], [0.803, 0.052, 3.622], [8.322, 0.462, 5.118], [3.15, 1.859, 9.425], [5.333, 3.46, 8.648], [2.775, 9.099, 8.746], [0.677, 1.888, 5.445], [2.405, 6.479, 6.078], [6.267, 5.18, 6.435], [2.929, 7.263, 3.634], [3.052, 4.205, 1.435], [3.108, 2.303, 3.319], [2.853, 9.724, 1.431], [0.565, 9.021, 6.172], [7.802, 7.602, 3.62], [3.371, 0.377, 6.013], [5.521, 1.881, 1.687], [8.045, 7.268, 6.417], [7.823, 5.627, 9.125], [5.308, 8.271, 6.067], [0.404, 7.075, 7.94], [4.305, 3.522, 5.859], [7.88, 0.843, 2.315], [1.803, 3.185, 7.165], [6.634, 3.391, 4.388], [7.723, 3.288, 1.423], [5.873, 0.719, 7.037], [5.172, 8.55, 1.98]], "Si": [[2.239, 3.532, 2.765], [6.751, 6.542, 0.163], [2.018, 6.265, 4.516], [0.076, 0.371, 5.029], [7.081, 1.832, 1.249], [9.29, 8.087, 7.066], [2.514, 5.414, 0.366], [0.26, 2.966, 6.686], [9.163, 6.861, 3.114], [2.347, 0.502, 9.783], [5.56, 4.329, 5.186], [4.974, 0.056, 5.833]]}}, "run_times": ["a learned potential's quench at 7 K/ps in LAMMPS, 4 melts to a run, 4 runs (399 to 401 atoms): 5,017 to 5,104 s each on 4 vCPUs (AMD EPYC).", "a learned potential's quench of 6 small cells in LAMMPS (80 atoms): 193 s on 4 vCPUs (AMD EPYC).", "r²SCAN relaxation, 6 runs (78 to 80 atoms): 12 to 76 s each on 16 vCPUs (AMD EPYC, Intel Xeon).", "r²SCAN single point, 6 runs (78 to 80 atoms): 5 to 23 s each on 16 vCPUs (AMD EPYC, Intel Xeon).", "HSE06 single point, 6 runs (78 to 80 atoms): 12 to 49 s each on 16 vCPUs (AMD EPYC, Intel Xeon)."]}